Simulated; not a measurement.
{"property": "nucleation of a metal on a surface: a small cluster, flat against heaped", "metal": "Bi", "atoms": 3, "substrate": "4H-SiC(0001), with one H on each top Si atom", "series": ["Bi clusters on 4H-SiC(0001), with one H on each top Si atom, by the number of atoms", "Clusters of 3 atoms on 4H-SiC(0001), with one H on each top Si atom, by the metal", "Clusters of 3 Bi atoms, by the substrate"], "slab": "The slab was cut from the bulk crystal, with 4 bilayers and an H-capped back. The lowest bilayer and its H are held. Its cell has 120 atoms. It ends on a hexagonally stacked bilayer, which is one of this polytype's two sorts of terrace.", "method": "Plane-wave PAW DFT, with a dipole correction, a 2×2 k-mesh and 0.03 eV of Gaussian smearing, from which the energies are extrapolated to none. r²SCAN+rVV10 (cutoff 510 eV) chose the structures. PBEsol (510 eV) and rev-vdW-DF2 (510 eV) relaxed those again wherever they give a value, with no wider search. All are on r²SCAN+rVV10's lattice. In the DFT code each final energy had a search for lower electronic states with collinear spins, which doesn't try every magnetic order. There is no spin–orbit, zero-point or thermal term, and no vibrations were calculated. The free atom is in each method's lowest state, which needn't be the real atom's.", "search": "The learned potentials PET-MAD-S v1.6.0 and PET-OMat-S v1.0.0 (with D3) and a third one relaxed 370 random, grown and altered starts, and any that split or came within 4.3 Å of its periodic image was dropped. r²SCAN+rVV10 at 450 eV on a 1×1 k-mesh shifted off Γ began to relax 14 of their low structures, and went on with 8, of which 4 had the full settings. A potential also chose some of the relaxations' steps, but every structure here ends on DFT's own forces (at most 0.06 eV/Å, or 0.08 in the other relaxed methods).", "definitions": "A cluster is heaped if an atom sits on top of others, or stands over 1.2 Å above one and clearly further from the slab, so an upright one counts. Any other is called flat, and can be tilted, puckered or even three-dimensional. Either may be a saddle. One under which a bond of the slab has parted counts apart, as reacted. Reactions, alloying and defects weren't searched for. But for their difference, the energies are of the lower of flat and heaped, and a positive binding is a gain.", "known_errors": "This method missed our own marks against measurements. In r²SCAN+rVV10, dimers' binding on metals had a median error of 47% (0.09 eV; always guessing the measured median gives 34%), too strong in 6 of 14, with the right sign in 10 of 11 changes over 0.1 eV. Lone atoms' binding, nearly all on metals, had a median error of 26% (0.53 eV; always guessing the measured median gives 15%), too strong in 21 of 26, with the right sign in 48 of 62 changes over 0.1 eV. Whether the flat cluster of six is the lower gave the observed wetting in 50 of 59 pairs, and wrongly said 'wets' in 9 and 'does not wet' in 0, while guessing that metals alone are wetted gets 50. No nitride, silica or passivated face was among these. A search of twice the effort from another seed, on 25 random pairs of this sort, ended over 0.1 eV lower for 8 of 129 structures and as much higher for 1 (by at most 1.2 eV, or 11% of that one's binding against free atoms). It found 6 forms that the first hadn't, and missed 3. With a denser mesh (and a metal one layer thicker) or a wider sheet, the binding per atom of 12 clusters of four against free atoms moved by at most 0.09 eV (2%). Heaped less flat moved by at most 0.11 eV (10% of its mean size), but for one case whose new search missed the lowest heap, by 2.0 eV.", "doubts": ["Some of these results are doubtful; see the notes after them."], "energies_eV": {"heaped less flat, for the whole cluster (positive if flat is lower)": {"r²SCAN+rVV10": 0.1, "PBEsol": 0.05, "rev-vdW-DF2": 0.1}, "binding per atom, against lone adatoms": {"r²SCAN+rVV10": 1.45, "PBEsol": 1.83, "rev-vdW-DF2": 1.7}, "binding of the last atom, against a lone adatom": {"r²SCAN+rVV10": 2.16, "PBEsol": 2.48, "rev-vdW-DF2": 2.24}, "binding per atom, against free atoms": {"r²SCAN+rVV10": 1.6, "PBEsol": 1.9, "rev-vdW-DF2": 1.87}}, "agreement_on_the_sign": {"heaped less flat, for the whole cluster (positive if flat is lower)": "too close to tell, as a value is within 0.05 eV of zero", "binding per atom, against lone adatoms": "all 3 methods agree"}, "structures_in_r²SCAN+rVV10": {"surface_cell_ang": [[10.65, 0.0], [-5.33, 9.22]], "flat": {"shape": "planar", "raised_atoms": 0, "distances_between_neighbours_ang": [2.86, 2.87, 3.02], "each_atom's_nearest_in_the_slab_ang": ["H 3.26", "H 3.23", "H 3.17"], "heights_over_the_clean_slab's_highest_atom_but_H_ang": [4.35, 4.36, 4.6], "largest_move_of_a_slab_atom_but_H_ang": 0.0, "bader_charge_e": 0.07, "atoms'_Hirshfeld_moments_muB": [0.7, 0.7, -0.4], "moment_of_the_cell_muB": 1.0, "highest_filled_and_lowest_empty_level_on_the_mesh_from_the_vacuum_eV": [-4.49, -3.5], "binding_within_the_cluster_lifted_off_and_frozen_eV": 4.39, "binding_of_that_frozen_cluster_to_the_slab_eV": 0.42, "distance_to_its_periodic_image_ang": 7.6, "atoms_from_its_middle_ang": ["Bi -1.54 -0.73 -0.09", "Bi 1.47 -0.88 -0.08", "Bi 0.07 1.61 0.17"], "nearest_slab_atoms_ang": ["H 0.00 2.20 -2.95", "H 0.01 -0.88 -2.95", "H -2.66 0.67 -2.95", "H 2.67 -2.41 -2.95", "H 2.67 0.67 -2.95", "H -2.66 -2.41 -2.95"]}, "heaped": {"shape": "planar", "raised_atoms": 1, "distances_between_neighbours_ang": [2.86, 2.87, 3.02], "each_atom's_nearest_in_the_slab_ang": ["H 3.25", "H 3.22", "H 5.49"], "heights_over_the_clean_slab's_highest_atom_but_H_ang": [4.39, 4.4, 6.73], "largest_move_of_a_slab_atom_but_H_ang": 0.0, "bader_charge_e": 0.04, "atoms'_Hirshfeld_moments_muB": [-0.7, -0.7, 0.4], "moment_of_the_cell_muB": -1.0, "highest_filled_and_lowest_empty_level_on_the_mesh_from_the_vacuum_eV": [-4.34, -3.36], "binding_within_the_cluster_lifted_off_and_frozen_eV": 4.39, "binding_of_that_frozen_cluster_to_the_slab_eV": 0.32, "distance_to_its_periodic_image_ang": 8.1, "atoms_from_its_middle_ang": ["Bi 1.44 0.51 -0.78", "Bi -1.22 -0.92 -0.77", "Bi -0.22 0.41 1.56"], "nearest_slab_atoms_ang": ["H -1.95 0.24 -3.68", "H 0.71 1.78 -3.68", "H 0.72 -1.31 -3.69", "H 3.38 0.23 -3.69", "H -1.94 -2.84 -3.68"]}}, "lone_adatom": {"binding_against_the_free_atom_eV": {"r²SCAN+rVV10": 0.16, "PBEsol": 0.07, "rev-vdW-DF2": 0.17}, "in_r²SCAN+rVV10": {"each_atom's_nearest_in_the_slab_ang": ["H 3.32"], "heights_over_the_clean_slab's_highest_atom_but_H_ang": [4.3], "largest_move_of_a_slab_atom_but_H_ang": 0.0, "bader_charge_e": 0.03, "atoms'_Hirshfeld_moments_muB": [2.8], "moment_of_the_cell_muB": 3.0, "highest_filled_and_lowest_empty_level_on_the_mesh_from_the_vacuum_eV": [-5.4, -3.34]}}, "free_atom's_unpaired_electrons": {"r²SCAN+rVV10": 3.0, "PBEsol": 3.0, "rev-vdW-DF2": 3.0, "HSE06+D3(BJ)": 3.0}, "clean_slab_in_r²SCAN+rVV10": {"band_edges_from_the_vacuum_on_a_3x3_mesh_through_Gamma_eV": [-6.13, -3.29]}, "other_runs": "Those of the lone adatom, the clean slab and the other references are in this pair's record of two atoms, and each smaller cluster's in its own.", "notes_on_the_results": {"doubts": ["With 1 Bi a reacted structure lies lower in r²SCAN+rVV10, so the intact ones that the energies use are only metastable."]}, "run_times": ["relaxations with a learned potential, and not DFT, 4 runs (123 atoms): 1 to 16 s each on one shared H100.", "search for a cluster's structures on the learned potential PET-MAD-S v1.6.0 (123 atoms): 531 s on 8 vCPUs (Intel Xeon).", "search for a cluster's structures on the learned potential PET-OMat-S v1.0.0 (123 atoms): 361 s on 8 vCPUs (Intel Xeon).", "r²SCAN+rVV10 points of a first look at a cluster, in the DFT code, 5 runs (123 atoms): 11 to 16 s each on one H100.", "r²SCAN+rVV10 points of a first look at a cluster (first steps chosen on PET-MAD-S v1.6.0, corrected to them), in the DFT code, 3 runs (123 atoms): 20 to 36 s each on one H100.", "r²SCAN+rVV10 points of a first look at a cluster (first steps chosen on PET-OMat-S v1.0.0, corrected to them), in the DFT code, 6 runs (123 atoms): 17 to 21 s each on one H100.", "r²SCAN+rVV10 points that relax a cluster, in the DFT code, 5 runs (123 atoms): 9 to 23 s each on one H100.", "r²SCAN+rVV10 points that relax a cluster (first steps chosen on PET-OMat-S v1.0.0, corrected to them), in the DFT code, 2 runs (123 atoms): 18 to 19 s each on one H100.", "r²SCAN+rVV10 points that relax a cluster, with the search for lower states, in the DFT code, 3 runs (123 atoms): 20 to 23 s each on one H100.", "r²SCAN+rVV10 points that relax a cluster, with the search for lower states (first steps chosen on PET-MAD-S v1.6.0, corrected to them), in the DFT code (123 atoms): 30 s on one H100.", "PBEsol points that relax a cluster, with the search for lower states, in the DFT code, 2 runs (123 atoms): 18 to 19 s each on one H100.", "rev-vdW-DF2 points that relax a cluster, with the search for lower states, in the DFT code, 2 runs (123 atoms): 20 s each on one H100.", "r²SCAN+rVV10 single points of a cluster lifted off its slab, with the search for lower states, in the DFT code, 2 runs (3 atoms): 10 s each on one H100."]}